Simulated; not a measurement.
{"property": "local vibrational modes of a defect", "host": "θ-Al₂O₃", "formula": "Al2O3", "defect": "Mg on a site of Al paired with N on a site of O", "symbol": "Mg_Al–N_O", "charge": "+1", "space_group_of_the_host": "C2/m", "series": ["Local modes of N on a site of O paired with another defect, in θ-Al₂O₃", "Local modes of Mg_Al–N_O in θ-Al₂O₃, by charge", "Local modes of Mg_Al–N_O(+1) across hosts"], "method": "Every value is calculated by DFT, and not measured, in the plane-wave PAW program VASP 6.6.1, and is in the meta-GGA r²SCAN unless it's under another method's name. The cell has 100 sites, on the lattice of r²SCAN in our DFT code, with one mean-value k-point, a cutoff of 500 eV and the PAW files Al, Mg, N_GW_new and O_GW_new. Its charge has a uniform background, and its forces no correction for that. Each run began with a rough one in PBEsol, from neutral atoms, whose mismatch in charge can set off a BRMIX warning there. The form and spin that it starts from were the lowest at this charge in HSE06, in a search of many sites, shapes and spins in our DFT code, on an earlier build, in which this charge is stable for some Fermi levels. That leaves out states whose carrier spreads into the host's bands. Such a search misses a lower form in about 4% of cases. r²SCAN relaxed that start, and moved the light atom (N#1) by ±0.02 Å along three axes. The other force constants began as the perfect supercell's in r²SCAN, with guessed springs for new bonds. Those that a local mode needs were then calculated, by further moves along it, until at least 95% of it lay along calculated moves. That analysis is by our own code. To compare methods, the screened hybrid HSE06 and the GGAs PBEsol and RPBE were each set to relax the defect in that cell, and to move it there along the highest of those modes, up to three (only the highest of a degenerate set), allowing for a small change in their shape. All keep that one lattice. Each method's own would change its values. There is no dispersion term, spin–orbit coupling, temperature or zero-point expansion of the lattice.", "lab_check": "For modes of heavier atoms, r²SCAN passed a check against 45 measured lines in semiconductors, with none in an oxide. It found no mode for one. Its harmonic values of the rest were 2.0% off on average and 9% at worst, and its changes between defects in one host were 8% off, with the right sign in 269 of the 270 that were over 3%. HSE06 was about 2% off, and PBEsol and RPBE 3 to 4% too low. Over both H and heavier atoms, 45 isotope shifts were 4.6% off. Most of the measured lines were read in abstracts, reviews and tables, and no mode in a gap of the host's bands was among them.", "known_error": "In 95 defects in oxides, nitrides and other crystals with wide gaps, a cell of about twice this size changed local modes by 0.5% on average and 2.6% at most, but for one that relaxed otherwise. A 2×2×2 k-mesh changed those of about 120 defects by 0.2% on average and 3% at most. Harder PAW files at 950 eV changed 115 defects' modes by 0.5% on average and 7% at most. Moving every atom changed three defects' by at most 0.2%. A mode near a band's edge can count as local in one cell and not in another, and one can be missed if it's weakly localised, above all in a gap, or if it lies mostly on a displaced neighbour. Under 1,000 cm⁻¹ HSE06's values, which come from its forces, are now and then rough. ", "definitions": "A local mode here lies outside the perfect crystal's phonon bands (over 1% above their top, or in a gap and 2.5% clear of them), and has at least 30% of its kinetic energy on the light atoms and their neighbours. The defect's other atoms may have modes of their own, which are given apart, and only where they were calculated and lie over 2% above the bands. The point group is that of the atoms within about 3 Å of the defect, to 0.05 Å. Modes that it makes degenerate are given as one, at their mean, since the cell's shape and its k-points can split them, and can lower the point group too. Wavenumbers are harmonic unless they're called anharmonic, and are for each element's commonest isotope. Whether a mode shows in infrared absorption or Raman scattering isn't calculated. A light atom's force constants and own wavenumbers are with every other atom held, along its three principal axes, and aren't lines of a spectrum. Its quartiles are those of the wavenumbers among which its kinetic energy along that axis is shared once all atoms move. Inside the host's bands these are rough, since they rest mostly on the perfect crystal's force constants, and are no sharp lines. A small v is a vacancy.", "structure_in_r²SCAN": {"shape": "One Mg lies on a 6-fold site of Al, with 5 O at 1.93 to 2.06 Å. One N lies 0.84 Å from a 3-fold site of O, with 1 O at 1.40 Å and 2 Al at 1.90 to 2.10 Å. Those two atoms are 2.74 Å apart. Of the host's other atoms, these have drawn apart: O–Al from 1.87 to 2.91 Å.", "point_group": "C1", "atoms_Å": {"N#1": "0.000 0.000 0.000", "O#2": "-1.274 -0.454 0.368", "Al#3": "0.979 0.477 1.563", "Al#4": "0.831 -1.062 -1.609", "Mg#5": "0.872 2.044 -1.601"}, "largest_force_left_eV/Å": 0.009}, "electrons_in_r²SCAN": {"net_spin_μB": 1, "moments_in_the_atoms'_spheres_μB": {"N#1": 0.55, "O#2": 0.16}, "least_gap_within_one_spin_at_the_k_point_eV": 2.17, "energies_of_other_net_spins_above_it_unrelaxed_eV": {"3 μB": 5.24}}, "top_of_the_host's_phonon_bands_in_r²SCAN": "955 cm⁻¹, from the force constants of a perfect cell of 190 sites. Those lack the long-range field of the longest longitudinal optical waves, which may lie higher, or in a gap. Without that field a gap among the optical bands can also close, and a mode in it then isn't listed.", "local_modes": [{"r²SCAN_wavenumber_cm⁻¹": 1022, "degeneracy": 1, "lies": "7% above the host's phonon bands", "motion": "It mainly stretches O#2–N#1.", "shares_of_its_kinetic_energy": {"N#1": 0.55, "O#2": 0.41}, "moves_for_a_longest_of_1": {"N#1": "0.94 0.34 -0.04", "O#2": "-0.77 -0.26 0.08", "Al#3": "-0.03 -0.05 -0.10"}, "changes_of_bonds_with_those_moves": {"N#1–O#2": 1.77, "N#1–Al#3": -0.65, "N#1–Al#4": -0.26}, "isotopes_in_r²SCAN": [{"change": "¹⁵N in place of ¹⁴N at N#1", "wavenumber_cm⁻¹": 1004, "shift_cm⁻¹": -18.6}, {"change": "¹⁸O in place of ¹⁶O at O#2", "wavenumber_cm⁻¹": 999, "shift_cm⁻¹": -23.4}], "by_method_cm⁻¹": {"r²SCAN": 1022, "HSE06": 1120, "PBEsol": 1045, "RPBE": 999}, "methods'_range_as_%_of_their_mean": 11.5}], "light_atoms_in_r²SCAN": [{"atom": "N#1", "neighbours_Å": {"O#2": 1.401, "Al#3": 1.905, "Al#4": 2.099}, "principal_axes": [{"axis": "-0.93 -0.35 -0.13", "force_constant_eV/Å²": 33.5, "own_wavenumber_cm⁻¹": 807, "quartiles_cm⁻¹": [330, 1020, 1020]}, {"axis": "-0.20 0.18 0.96", "force_constant_eV/Å²": 20.6, "own_wavenumber_cm⁻¹": 632, "quartiles_cm⁻¹": [400, 710, 740]}, {"axis": "-0.31 0.92 -0.24", "force_constant_eV/Å²": 7.78, "own_wavenumber_cm⁻¹": 389, "quartiles_cm⁻¹": [310, 370, 420]}]}], "bonds_by_method_Å": {"N#1–O#2": {"r²SCAN": 1.401, "HSE06": 1.373, "PBEsol": 1.387, "RPBE": 1.407}}, "host_crystal": {"primitive_cell_Å": ["0.0000 2.9100 0.0000", "-1.3533 0.0000 5.4554", "5.9045 -1.4550 -0.0128"], "supercell_matrices": {"100 sites": [[-2, 1, 1], [-3, -1, -1], [0, -2, 0]]}}, "run_times": ["r²SCAN relaxation, force constants and local modes, in VASP, in the small cell (100 atoms): 2,970 s on 16 vCPUs (AMD EPYC).", "HSE06 relaxation and displacements, in VASP, in the small cell (100 atoms): 4,095 s on 32 vCPUs (Intel Xeon).", "PBEsol relaxation and displacements, in VASP, in the small cell (100 atoms): 604 s on 16 vCPUs (Intel Xeon).", "RPBE relaxation and displacements, in VASP, in the small cell (100 atoms): 762 s on 16 vCPUs (Intel Xeon).", "r²SCAN single point at another spin, in VASP, in the small cell (100 atoms): 303 s on 16 vCPUs (AMD EPYC)."]}